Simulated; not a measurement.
{"series": "Tensile strength of grain boundaries of Cu (fcc) with Sc", "what_changes": "the boundary, and with it the coverage", "about": "These values are gathered from the members' own records, and the series may have further members that aren't given here. A pair of members is compared in the methods that have both. The methods disagree on it if two put it in opposite orders, each by more than any stated margin, and it's otherwise too close to tell if one is within that margin. Signs are counted likewise. A percentage is null where the mean size is within the margin. Agreement between methods doesn't show that they're right.", "quantities": [{"quantity": "the ideal tensile strength, in GPa", "methods_and_checks": ["Plane-wave PAW DFT in VASP 6.6.1 (our patched build, which its runs name), at 0 K, without vibrations or spin–orbit coupling. A periodic bicrystal is stretched along its boundaries' normal, with its width held at the bulk's and no shear strain, and its atoms are relaxed at each step. The strength is the highest normal stress on that path. r²SCAN, PBEsol and RPBE each have a path of their own, on their own lattice and with their own random shaking. The cell is too small for a crack or a dislocation to start locally, so this is an ideal strength, far above a real one. In our tests, other shaking and a finer k-mesh changed 15 strengths of six boundaries by a median 2%, but one by over 10% (Cu with Bi), and moved Cu's stresses before the peak by up to 9% of its strength, and Al's by about 5%. Merely rerunning an Ir boundary that rearranges changed its strength by up to 12%. Doubling the cell's narrow side lowered the strength of Mo's Σ5 (310) by 11%, and made the Σ3 (111) of Mo and W give way sooner too, but didn't change that of NiAl's Σ5 (310). A second code, our DFT code, with the unstretched cell's height and shear relaxed, gave seven r²SCAN strengths from 5% lower to 0.5% higher. This sort passed its lab check, of the sign of a guest's effect in metals, but with no margin. By the median of two or three boundaries, r²SCAN had the right sign for 36 of 37 pairs of guest and metal that mechanical tests find embrittled, and for 4 of 6 that they find strengthened. Three of those six changes are within 2% of zero, and it wrongly has Th weaken Ir by about 30%. Two more pairs had too few values. Most of the measurements are loose, and the strengths' sizes are unchecked."], "members": [{"member": "Σ5 (210)[001] symmetric tilt boundary, at 7.0 atoms per nm²", "note": "At its highest point in PBEsol the fixed cell also bears a shear stress, of up to 11% of its strength, so grains that were free to slide might give another value. In r²SCAN and RPBE, the boundary with Sc had parted by its highest stress, with no bond left between the grains' own atoms, so that stress is what the guest's own bonds bear across the gap, and not what the intact boundary bore.", "r²SCAN": 13.0, "PBEsol": 13.0, "RPBE": 10.6}, {"member": "Σ5 (310)[001] symmetric tilt boundary, at 4.9 atoms per nm²", "r²SCAN": 18.7, "PBEsol": 19.4, "RPBE": 14.9}], "agreement": {"margin": 1.0, "all methods": {"on_each_member's_sign": {"agree": 2, "disagree": 0}, "on_each_pair's_order": {"agree": 1, "disagree": 0}}, "PBEsol against r²SCAN": {"on_each_member's_sign": {"agree": 2, "disagree": 0}, "on_each_pair's_order": {"agree": 1, "disagree": 0}, "mean_difference": 0.35, "mean_absolute_difference_as_percent_of_the_mean_size": 2.2, "mean_absolute_difference_in_changes_between_members_as_percent_of_their_mean_size": 12.3}, "RPBE against r²SCAN": {"on_each_member's_sign": {"agree": 2, "disagree": 0}, "on_each_pair's_order": {"agree": 1, "disagree": 0}, "mean_difference": -3.1, "mean_absolute_difference_as_percent_of_the_mean_size": 19.6, "mean_absolute_difference_in_changes_between_members_as_percent_of_their_mean_size": 24.6}}}, {"quantity": "its change from that of the clean boundary, in per cent", "methods_and_checks": ["Plane-wave PAW DFT in VASP 6.6.1 (our patched build, which its runs name), at 0 K, without vibrations or spin–orbit coupling. A periodic bicrystal is stretched along its boundaries' normal, with its width held at the bulk's and no shear strain, and its atoms are relaxed at each step. The strength is the highest normal stress on that path. r²SCAN, PBEsol and RPBE each have a path of their own, on their own lattice and with their own random shaking. The cell is too small for a crack or a dislocation to start locally, so this is an ideal strength, far above a real one. In our tests, other shaking and a finer k-mesh changed 15 strengths of six boundaries by a median 2%, but one by over 10% (Cu with Bi), and moved Cu's stresses before the peak by up to 9% of its strength, and Al's by about 5%. Merely rerunning an Ir boundary that rearranges changed its strength by up to 12%. Doubling the cell's narrow side lowered the strength of Mo's Σ5 (310) by 11%, and made the Σ3 (111) of Mo and W give way sooner too, but didn't change that of NiAl's Σ5 (310). A second code, our DFT code, with the unstretched cell's height and shear relaxed, gave seven r²SCAN strengths from 5% lower to 0.5% higher. This sort passed its lab check, of the sign of a guest's effect in metals, but with no margin. By the median of two or three boundaries, r²SCAN had the right sign for 36 of 37 pairs of guest and metal that mechanical tests find embrittled, and for 4 of 6 that they find strengthened. Three of those six changes are within 2% of zero, and it wrongly has Th weaken Ir by about 30%. Two more pairs had too few values. Most of the measurements are loose, and the strengths' sizes are unchecked."], "members": [{"member": "Σ5 (210)[001] symmetric tilt boundary, at 7.0 atoms per nm²", "note": "At its highest point in PBEsol the fixed cell also bears a shear stress, of up to 11% of its strength, so grains that were free to slide might give another value. In r²SCAN and RPBE, the boundary with Sc had parted by its highest stress, with no bond left between the grains' own atoms, so that stress is what the guest's own bonds bear across the gap, and not what the intact boundary bore.", "r²SCAN": -32.0, "PBEsol": -39.2, "RPBE": -28.5}, {"member": "Σ5 (310)[001] symmetric tilt boundary, at 4.9 atoms per nm²", "r²SCAN": 6.8, "PBEsol": 4.6, "RPBE": 16.8}], "agreement": {"margin": 10.0, "all methods": {"on_each_member's_sign": {"agree": 1, "disagree": 0, "too_close_to_tell": 1}, "on_each_pair's_order": {"agree": 1, "disagree": 0}}, "PBEsol against r²SCAN": {"on_each_member's_sign": {"agree": 1, "disagree": 0, "too_close_to_tell": 1}, "on_each_pair's_order": {"agree": 1, "disagree": 0}, "mean_difference": -4.7, "mean_absolute_difference_as_percent_of_the_mean_size": 24.2, "mean_absolute_difference_in_changes_between_members_as_percent_of_their_mean_size": 12.9}, "RPBE against r²SCAN": {"on_each_member's_sign": {"agree": 1, "disagree": 0, "too_close_to_tell": 1}, "on_each_pair's_order": {"agree": 1, "disagree": 0}, "mean_difference": 6.75, "mean_absolute_difference_as_percent_of_the_mean_size": 34.8, "mean_absolute_difference_in_changes_between_members_as_percent_of_their_mean_size": 16.8}}}]}